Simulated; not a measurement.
{"property": "how strain changes a point defect's energies", "host": "α-Al2O3", "formula": "Al2O3", "defect": "Cl on a site of O paired with Cl on a site of O", "symbol": "Cl_O–Cl_O", "method": "Plane-wave PAW DFT, in a supercell of 190 sites with one k-point away from Γ, Gaussian smearing of 0.01 eV and no symmetry, at 0 K and without vibrations, dispersion or spin–orbit coupling. Each charge starts from its own lowest site, structure and spin, which a search of many sites, rebonded shapes and random moves had found in r²SCAN and HSE06, without strain and with an older build. HSE06 relaxed the atoms to 0.005 eV/Å without strain, and to 0.01 at each strain of the series. DD-r²SCAN and r²SCAN each moved the atoms again, without strain. Each method has its own lattice and elastic constants, and its cutoff's middle is 510 eV in HSE06, 570 eV in DD-r²SCAN and 570 eV in r²SCAN. DD-r²SCAN is a dielectric-dependent global hybrid on r²SCAN, whose 32.2% of exact exchange is the inverse of r²SCAN's optical permittivity. G₀W₀ gives only the slope of the host's gap, on r²SCAN's orbitals and lattice and among 4×4×4 k-points. Each relaxed cell was searched for lower electronic states. A strained one starts from the unstrained structure and magnetic order, so another form may come lower under strain. Dipoles come from the stress less the perfect supercell's, averaged over the defect's own symmetry. Charged formation energies have Kumagai and Oba's correction, with r²SCAN's static permittivity and its slope in the strain. Their dipoles take the band edge's own slope, in place of the program's estimated offset.", "known_error": "Against measurements, and as a share of their mean size, HSE06 missed the volumes of 12 dopants in Si, Ge, GaAs and diamond by 20% on average, the pressure shifts of 16 levels in Si, Ge, GaAs and InP by 19%, and the traceless dipoles of 6 defects in Si and diamond by 26%, with every clear sign right. Most of those levels' shifts are largely the band's own. No other host was checked, and so no oxide or nitride.", "definitions": "Strain and stress are positive in tension. The conventional cell's a lies along x and its b in the plane of x and y, and tensors are listed as xx, yy, zz, yz, xz and xy. The elastic dipole is minus the formation energy's slope in the strain, with the atoms' chemical potentials fixed. The relaxation volume is that energy's slope in the pressure, where 1 Å³ is 6.24 meV/GPa. It's the crystal's change of volume at a fixed number of sites. An atom's listed neighbours are only its nearest, and may leave out bonds that are over about a tenth longer. A charged defect's values depend on where its electrons go, and have the Fermi level tied to the valence band's top unless they name the conduction band. Where a strain splits either edge, dipoles and slopes take its mean, while the series takes the highest valence state and the lowest conduction one. Under biaxial strain the crystal is a film on the named plane with a free face, and under uniaxial stress a bar along the named direction with free sides, both by linear elasticity. Slopes are for the printed orientation under each equivalent plane or direction. The series takes at each sign the one that lowers the energy most, as if the defect could turn. Each charge is oriented and turned by itself, so the difference of two charges' printed slopes needn't be a level's. The values hold only for the printed form and its copies under the host's symmetry. Any form on an unlike site or along an unlike bond wasn't strained, though it can lie close in energy and have slopes of the other sign.", "notes": [], "host_crystal": {"space_group": "R-3c", "a_b_c_Å": {"HSE06": [4.753, 4.753, 12.98], "DD-r²SCAN": [4.719, 4.719, 12.89], "r²SCAN": [4.759, 4.759, 12.996]}, "volume_per_atom_Å3": {"HSE06": 8.46, "DD-r²SCAN": 8.29, "r²SCAN": 8.5}, "bulk_modulus_GPa": {"HSE06": 258, "DD-r²SCAN": 277, "r²SCAN": 255}, "elastic_constants_in_HSE06_GPa": {"C11": 500, "C12": 166, "C13": 121, "C14": 21, "C24": -21, "C33": 503, "C44": 150, "C56": 21, "C66": 167}, "band_gap_eV": {"HSE06": 8.17, "DD-r²SCAN": 10.51, "r²SCAN": 7.15}, "gap_under_pressure_meV_per_GPa": {"HSE06": 51.3, "DD-r²SCAN": 50.2, "r²SCAN": 49.6, "G₀W₀": 56.8}, "dipole_to_add_per_unit_charge_for_the_conduction_band_in_HSE06_eV": [17.6, 17.6, 5.3, 0.0, 0.0, 0.0]}, "states": [{"charge": 2, "net_spin_μB": 0, "structure_in_HSE06": {"point_group_within_0.1_Å": "1", "in_words": "One Cl has 3 Al at 2.12 to 2.27 Å, and lies 0.16 Å from a site of O, which in the perfect crystal has 4 neighbours at a mean 1.91 Å. One Cl has 2 Al at 2.11 to 2.13 Å and 1 Al at 2.29 Å, and lies on a site of O, which in the perfect crystal has 4 neighbours at a mean 1.91 Å. One Al lies between the sites, with 3 O at 1.80 to 1.81 Å, 3 O at 2.07 to 2.11 Å and 1 Al at 2.54 Å. A site of Al, which in the perfect crystal has 6 neighbours at a mean 1.91 Å, is empty, with 3 O at 1.90 to 1.98 Å, 2 Cl at 1.92 to 1.96 Å and 1 O at 2.20 Å from its middle. The host's other largest moves are Al by 0.33 Å.", "nearest_atoms_Å": ["Cl -0.32 1.36 0.99", "Al 0.35 -0.05 -1.74", "Cl -0.39 -1.29 0.99", "O 1.28 1.38 -1.14", "O 1.13 -1.58 -1.18", "O -1.38 0.08 -1.20", "O -0.47 -1.30 -3.16", "O 1.88 -0.10 -3.14", "Al 0.47 -3.00 0.11", "Al 0.46 3.00 2.07", "O -0.34 1.34 -3.17", "Al -2.26 1.37 0.11", "Al -2.24 -1.41 2.05", "O 1.92 0.01 1.30", "Al 0.54 0.02 2.61", "Al 0.36 -0.02 -4.28"]}, "Bader_charges_and_volumes_in_HSE06": "Cl -0.88 e and 16.8 Å³; Cl -0.88 e and 17.0 Å³; Al +2.58 e and 3.2 Å³; the perfect host's Al +2.59 e and 3.1 Å³; the perfect host's O -1.72 e and 12.0 Å³", "elastic_dipole_eV": {"HSE06": [32.6, 31.9, 54.7, 7.0, 4.9, -1.5], "DD-r²SCAN": [34.8, 34.0, 57.4, 7.5, 5.2, -1.6], "r²SCAN": [33.0, 32.2, 55.2, 7.0, 4.9, -1.5]}, "relaxation_volume_Å3": {"HSE06": 25.1, "DD-r²SCAN": 24.7, "r²SCAN": 25.5}, "relaxation_volume_with_the_Fermi_level_at_the_conduction_band_Å3": {"HSE06": 41.5, "DD-r²SCAN": 40.8, "r²SCAN": 41.4}, "slopes_of_the_formation_energy": {"meV_per_%_of_biaxial_strain": {"(0 0 1)": {"HSE06": -381, "DD-r²SCAN": -411, "r²SCAN": -392}}, "meV_per_%_of_strain_under_uniaxial_stress": {"[1 0 0]": {"HSE06": -125, "DD-r²SCAN": -137, "r²SCAN": -130}, "[0 1 0]": {"HSE06": -162, "DD-r²SCAN": -175, "r²SCAN": -167}, "[1 1 0]": {"HSE06": -113, "DD-r²SCAN": -124, "r²SCAN": -118}}}}, {"charge": 0, "net_spin_μB": 0, "structure_in_HSE06": {"point_group_within_0.1_Å": "1", "in_words": "One Cl has 2 Al at 2.12 to 2.13 Å and 1 Al at 2.30 Å, and lies on a site of O, which in the perfect crystal has 4 neighbours at a mean 1.91 Å. One Cl has 3 Al at 2.12 to 2.27 Å, and lies 0.15 Å from a site of O, which in the perfect crystal has 4 neighbours at a mean 1.91 Å. One Al lies between the sites, with 3 O at 1.82 to 1.84 Å and 1 Al at 2.40 Å. A site of Al, which in the perfect crystal has 6 neighbours at a mean 1.91 Å, is empty, with 2 Cl at 1.92 to 1.97 Å, 3 O at 1.94 to 2.04 Å and 1 O at 2.19 Å from its middle. The host's other largest moves are O by 0.35 Å, O by 0.33 Å, Al by 0.33 Å and O by 0.32 Å.", "nearest_atoms_Å": ["Cl -0.39 -1.29 0.94", "Al 0.35 -0.05 -1.58", "Cl -0.33 1.35 0.94", "O 1.32 1.43 -1.16", "O 1.17 -1.64 -1.21", "O -1.45 0.09 -1.22", "Al 0.47 3.00 2.02", "Al 0.48 -3.00 0.03", "Al -2.23 -1.40 1.99", "Al -2.27 1.37 0.03", "O 1.92 0.01 1.25", "Al 0.55 0.03 2.57", "Al 0.38 -0.01 -3.98", "O -0.73 -1.67 -3.41", "O 2.32 -0.12 -3.38", "O -0.52 1.73 -3.40"]}, "Bader_charges_and_volumes_in_HSE06": "Cl -0.89 e and 17.0 Å³; Cl -0.89 e and 16.8 Å³; Al +2.21 e and 4.6 Å³", "elastic_dipole_eV": {"HSE06": [56.2, 54.1, 44.3, 7.0, 5.2, -1.4], "DD-r²SCAN": [59.4, 57.1, 46.6, 7.6, 5.5, -1.5], "r²SCAN": [56.2, 53.9, 44.4, 7.1, 5.2, -1.4]}, "relaxation_volume_Å3": {"HSE06": 31.9, "DD-r²SCAN": 31.4, "r²SCAN": 32.2}, "slopes_of_the_formation_energy": {"meV_per_%_of_biaxial_strain": {"(0 0 1)": {"HSE06": -890, "DD-r²SCAN": -941, "r²SCAN": -892}}, "meV_per_%_of_strain_under_uniaxial_stress": {"[1 0 0]": {"HSE06": -312, "DD-r²SCAN": -333, "r²SCAN": -316}, "[0 1 0]": {"HSE06": -336, "DD-r²SCAN": -357, "r²SCAN": -339}, "[1 1 0]": {"HSE06": -288, "DD-r²SCAN": -306, "r²SCAN": -289}}}}], "levels": [{"transition": "(+2/0)", "above_the_valence_band_eV": {"HSE06": 7.1, "DD-r²SCAN": 8.49, "r²SCAN": 6.33}, "growth_of_its_distance_from_the_valence_band_meV_per_GPa": {"HSE06": 21, "DD-r²SCAN": 21, "r²SCAN": 21}, "growth_of_its_distance_from_the_conduction_band_meV_per_GPa": {"HSE06": 30, "DD-r²SCAN": 29, "r²SCAN": 29}}], "agreement_of_the_methods": "Each of the defect's volumes and slopes has 3 methods. Of the 13 that aren't close to zero, they agree on every sign, and their range is a median 6% of the largest size. They agree on the order of the charges' volumes.", "series_in_HSE06": {"hydrostatic_pressure": {"volume_change_%": [-1.5, 0.0, 1.5], "pressure_GPa": [3.99, 0.0, -3.74], "band_gap_eV": [8.369, 8.17, 7.973], "charge_+2": {"change_in_formation_energy_meV": [607, 0, -597], "the_same_at_the_conduction_band_meV": [1005, 0, -991], "mean_distance_from_Cl_to_its_3_nearest_Al_Å": [2.162, 2.174, 2.186]}, "charge_0": {"change_in_formation_energy_meV": [773, 0, -766], "mean_distance_from_Cl_to_its_3_nearest_Al_Å": [2.171, 2.182, 2.194]}, "(+2/0)_above_the_valence_band_eV": [7.179, 7.095, 7.011]}, "biaxial_strain_on_(0 0 1)": {"strain_%": [-2.0, -1.0, 0.0, 1.0, 2.0], "stress_GPa": [-13.01, -6.29, 0.0, 5.88, 11.37], "volume_change_per_unit_strain": 1.52, "band_gap_eV": [8.594, 8.408, 8.17, 7.843, 7.519], "rise_of_the_valence_top_beyond_its_mean_slope_meV": [222, 88, 0, -2, -6], "charge_+2": {"change_in_formation_energy_meV": [1218, 556, 0, -375, -744], "the_same_at_the_conduction_band_meV": [2066, 1032, 0, -1029, -2046], "mean_distance_from_Cl_to_its_3_nearest_Al_Å": [2.151, 2.162, 2.174, 2.187, 2.199]}, "charge_0": {"change_in_formation_energy_meV": [1769, 887, 0, -891, -1781], "mean_distance_from_Cl_to_its_3_nearest_Al_Å": [2.159, 2.171, 2.182, 2.194, 2.205]}, "(+2/0)_above_the_valence_band_eV": [7.371, 7.261, 7.095, 6.837, 6.577]}, "uniaxial_stress_along_[1 0 0]_unless_another_is_named": {"strain_%": [-1.0, 0.0, 1.0], "stress_GPa": [-4.3, 0.0, 4.23], "volume_change_per_unit_strain": 0.53, "band_gap_eV": [8.242, 8.17, 8.053], "rise_of_the_valence_top_beyond_its_mean_slope_meV": [40, 0, 0], "charge_+2": {"direction": ["[1 1 0]", null, "[0 1 0]"], "change_in_formation_energy_meV": [192, 0, -161], "the_same_at_the_conduction_band_meV": [336, 0, -395], "mean_distance_from_Cl_to_its_3_nearest_Al_Å": [2.171, 2.174, 2.18]}, "charge_0": {"direction": ["[1 1 0]", null, "[0 1 0]"], "change_in_formation_energy_meV": [284, 0, -338], "mean_distance_from_Cl_to_its_3_nearest_Al_Å": [2.179, 2.182, 2.188]}, "(+2/0)_above_the_valence_band_eV": [7.141, 7.095, 7.007]}}, "run_times": ["HSE06 relaxation and search for lower states of the perfect supercell, in the DFT code (190 atoms): 35 s on one H200.", "HSE06 relaxation and search for lower states, in the DFT code, 2 runs (190 atoms): 25 to 27 s each on one H100.", "HSE06 relaxations and searches for lower states under strain of the perfect supercell, in the DFT code (190 atoms): 43 s on one H100.", "HSE06 relaxations and searches for lower states under strain of the perfect supercell, in the DFT code, 3 runs (190 atoms): 38 to 74 s each on one H200.", "HSE06 relaxations and searches for lower states under strain, in the DFT code, 2 runs (190 atoms): 150 to 168 s each on one H100.", "DD-r²SCAN relaxation and search for lower states of the perfect supercell, in the DFT code (190 atoms): 36 s on one H200.", "DD-r²SCAN relaxation and search for lower states, in the DFT code, 2 runs (190 atoms): 34 to 38 s each on one H100.", "r²SCAN relaxation and search for lower states of the perfect supercell, in the DFT code (190 atoms): 118 s on 8 vCPUs (AMD EPYC).", "r²SCAN relaxation and search for lower states, in the DFT code, 2 runs (190 atoms): 126 to 139 s each on 8 vCPUs (AMD EPYC 9755)."]}